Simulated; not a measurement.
{"formula": "SbSiSe3", "space_group": "R-3", "property": "Seebeck coefficient against doping and temperature", "of": {"carriers": "electrons"}, "method": {"name": "Boltzmann equation at a constant relaxation time, on r²SCAN's bands with spin–orbit coupling and without rVV10", "program": "The DFT code and BoltzTraP2 26.3.1", "known_error": "In our tests on 18 doped crystals with gaps under 1 eV in r²SCAN, it missed 76 measured coefficients by 24 μV/K in the median, and nine in ten by under 100."}, "notes": ["BoltzTraP2 interpolated the bands from 220 k-points that symmetry leaves distinct, and misses further points near the edges by about 1 meV.", "Each mass is that of one parabolic band with as many electrons and the same conductivity or Seebeck coefficient. Those are of the electrons alone, and count the undoped crystal's own among them.", "The values without an axis are for grains of all orientations side by side.", "While one sign of carrier conducts, the coefficient depends on how the relaxation time changes with energy, and not on its length. The second set of values has scattering in proportion to the density of states, which in doped crystals missed measurements by more, nearly always falling short, and sometimes had the wrong sign.", "Doping only moves the Fermi level in the static crystal's bands, which is crude at 10²¹ per cm³. Phonon drag and polarons are left out, and whether the crystal can be so doped or so heated isn't calculated.", "The remaining notes are on the crystal's structure and ground state.", "Without spin–orbit coupling, a narrow gap in r²SCAN+rVV10 of a compound of Sb, Te, Hg or Tl can be too wide as well as too narrow."], "caution": "Some of these results are doubtful; see the notes after them.", "structure": {"cell": {"a": 6.701, "c": 20.375}, "sites": [["Sb", "6c", 0, 0, 0.1663], ["Si", "6c", 0, 0, 0.4439], ["Se", "18f", 0.0004, 0.3259, 0.5902]], "relaxed_in": "r²SCAN+rVV10", "starting_structure": "a guess, made by putting other elements into a known structure and scaling its cell"}, "values": {"net_doping_per_cm3": [1e+18, 1e+19, 1e+20, 1e+21], "seebeck_coefficient_microvolt_per_K": {"300 K": [-295, -126, -76, -56], "600 K": [-429, -250, -159, -91], "900 K": [-337, -371, -228, -111]}, "seebeck_coefficient_with_scattering_by_density_of_states_microvolt_per_K": {"300 K": [-234, -74, 29, -1], "600 K": [-332, -147, -8, 41], "900 K": [-354, -228, -62, 42]}, "seebeck_coefficient_by_axis_microvolt_per_K": {"a": {"300 K": [-297, -129, -73, -57], "600 K": [-430, -250, -155, -90], "900 K": [-407, -370, -224, -108]}, "c": {"300 K": [-283, -113, -102, -52], "600 K": [-419, -247, -182, -99], "900 K": [-42, -373, -250, -127]}}, "conductivity_over_relaxation_time_1e18_per_ohm_m_s": {"300 K": [0.14, 1.3, 8.1, 42], "600 K": [0.11, 0.98, 6.7, 37], "900 K": [0.11, 0.65, 5.2, 31]}, "conductivity_over_relaxation_time_by_axis_1e18_per_ohm_m_s": {"a": {"300 K": [0.17, 1.6, 11, 53], "600 K": [0.14, 1.3, 8.8, 47], "900 K": [0.14, 0.84, 6.7, 40]}, "c": {"300 K": [0.06, 0.5, 2.7, 19], "600 K": [0.042, 0.38, 2.6, 17], "900 K": [0.065, 0.26, 2.1, 15]}}, "undoped_seebeck_coefficient_microvolt_per_K": {"600 K": -249, "900 K": -106}, "undoped_seebeck_coefficient_with_scattering_by_density_of_states_microvolt_per_K": {"600 K": -536, "900 K": -326}, "undoped_seebeck_coefficient_by_axis_microvolt_per_K": {"a": {"600 K": -435, "900 K": -243}, "c": {"600 K": 280, "900 K": 256}}, "undoped_conductivity_over_relaxation_time_1e18_per_ohm_m_s": {"600 K": 0.0052, "900 K": 0.085}, "undoped_conductivity_over_relaxation_time_by_axis_1e18_per_ohm_m_s": {"a": {"600 K": 0.0058, "900 K": 0.093}, "c": {"600 K": 0.0041, "900 K": 0.07}}, "undoped_carriers_of_each_sign_per_cm3": {"600 K": 3.4e+16, "900 K": 7.8e+17}, "fermi_level_above_the_conduction_band_bottom_eV": {"300 K": [-0.02, 0.07, 0.24, 0.39], "600 K": [-0.11, 0.02, 0.18, 0.37], "900 K": [-0.24, -0.09, 0.11, 0.34]}, "conductivity_mass_in_electron_masses": {"300 K": [0.21, 0.23, 0.35, 0.68], "600 K": [0.27, 0.29, 0.42, 0.77], "900 K": [0.42, 0.44, 0.55, 0.9]}, "seebeck_mass_in_electron_masses": {"300 K": [0.21, 0.22, 0.57, 1.9], "600 K": [0.3, 0.34, 0.71, 1.6], "900 K": [0.59, 0.62, 0.87, 1.4]}, "highest_power_factor_over_relaxation_time_1e10_W_per_m_K2_s": {"300 K": 16, "600 K": 34, "900 K": 43}, "doping_at_that_power_factor_per_cm3": {"300 K": 5e+20, "600 K": 6e+20, "900 K": 6e+20}, "seebeck_coefficient_at_that_power_factor_microvolt_per_K": {"300 K": -77, "600 K": -115, "900 K": -143}, "with_a_coefficient_of_at_least_100_microvolt_per_K": {"highest_power_factor_over_relaxation_time_1e10_W_per_m_K2_s": {"300 K": 2.0}, "doping_at_that_power_factor_per_cm3": {"300 K": 1e+19}, "seebeck_coefficient_at_that_power_factor_microvolt_per_K": {"300 K": -124}}, "gap_of_these_bands_eV": 0.67}, "ground_state": {"method": "r²SCAN+rVV10", "program": "dft", "energy_above_hull_meV_per_atom": 24, "magnetic_order": "none"}, "notes_on_the_results": {"notes": ["The undoped crystal's own electrons and holes change the coefficient by 10 μV/K or more up to 10¹⁸ per cm³ at 900 K, and the second set's often at heavier doping and lower temperature too. Those values hang on the gap, and on giving electrons and holes the same relaxation time. r²SCAN usually makes a gap too narrow. HSE06 gives these bands a gap of 0.89 eV.", "The bands have a gap of 0.67 eV, against a gap of 0.76 eV without spin–orbit coupling.", "Within 0.3 eV of their bottom, the conduction bands have minima at the zone-boundary point k = (0, 0, 1.5) (one valley) and at a point near k = (0.26, 0.24, 0.32) (6 valleys, 0.28 eV higher). Here k is in the reciprocal axes of the conventional cell. Valleys with a barrier of under 15 meV between them count as one.", "The undoped values hang on the gap, and the coefficient above all on the assumption that electrons and holes have the same relaxation time. At 600 K they hold only for a perfect crystal, since a real one's defects can outnumber so few carriers. At 300 K the gap is too wide for the sums to give them.", "The highest power factor is sought among the dopings of 10¹⁷ to 10²¹ per cm³ that give the coefficient the carriers' own sign, and leave the Fermi level within 0.5 eV of the gap. At 300 K its coefficient is under 100 μV/K in size, so the carriers' own conduction of heat would leave a poor thermoelectric."]}, "run_times": {"this_property": ["r²SCAN single point, 2 runs (10 atoms): 8 s (50 k-points) and 17 s (196 k-points) on 4 vCPUs (AMD EPYC).", "r²SCAN single point with band energies (10 atoms, 98 k-points, bands at 90 k-points): 10 s on 16 vCPUs (AMD EPYC).", "r²SCAN single point with band energies (10 atoms, 98 k-points, bands at 26 k-points): 13 s on 4 vCPUs (AMD EPYC).", "r²SCAN+SOC single point with band energies, 3 runs (10 atoms, 81 k-points): from 17 s (bands at 35 k-points) to 41 s (bands at 124 k-points) on 16 vCPUs (AMD EPYC), summing to 92 s.", "BoltzTraP2, band interpolation and Boltzmann transport (10 atoms, 6 bands, 220 irreducible k-points): 6 s on 4 vCPUs (AMD EPYC).", "BoltzTraP2, band interpolation and search for valleys (10 atoms, 6 bands, 220 irreducible k-points): 4 s on 4 vCPUs (AMD EPYC).", "Together these used 30 vCPU-minutes."]}}